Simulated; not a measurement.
{"property": "cleavage with guests", "host": "Mo", "host_structure": "bcc", "plane": "(1 0 0)", "guest": "Re on Mo sites", "coverage": "2.52 per nm², which is 1 in 4 of the plane's own cells", "series": ["The cleavage of bcc Mo on (1 0 0), with guests on Mo sites, 1 in 4 cells", "The cleavage of bcc Mo on (1 0 0), with Re on Mo sites"], "definition": "The guests lie in an ordered sheet at the cut. The work of separation is the energy to part the crystal at a cut, per unit area, and so is the sum of the two new faces' energies. The rigid one moves the two sides apart with no atom relaxed, and the traction is its slope with the opening. The relaxed work's change for each guest is the guest's energy on the new face less that in the crystal, which is the segregation energy in Rice and Wang's theory of embrittlement. A negative one weakens the crystal. The number of guests is fixed, as in a fast fracture, and every cell is neutral. The relaxed work takes them from their lowest form in the crystal to their lowest on a face, and the rigid one parts the crystal as it has relaxed around them. The rigid values are those of one cut. The cut one layer further along, or one that leaves the guests on the other half, can be weaker. Other defects of the same atoms in the crystal, such as an interstitial guest beside a vacancy, weren't searched, and may be lower. The z axis is the plane's normal, so a slab's upper face is (1 0 0).", "method": "r²SCAN in VASP 6.6.1 (a patched build), on 40 sites that are 15.8 Å thick, in a cell of 6.30 × 6.30 Å, with about 12.5 Å of vacuum once they're apart. The learned potential PET-MAD ranked the plane's cuts, of which r²SCAN's lowest was taken, and searched the clean faces for a reconstruction in this cell. It then relaxed the guest from the faces' outermost Mo sites, and from each sort of Mo site in the crystal, in 22 relaxations. r²SCAN relaxed the lowest forms, and every value and structure here is DFT's. In the crystal the plane's lattice and the cell's lean were held, and its height relaxed on the coarser mesh, so the traction at no opening isn't quite zero. Moments were tried with the guest in the crystal and on a face. In the guest's relaxations, the host's own atoms were given moments only on a face whose clean form has some. Proposed forms in which a layer peels off, or a whole dense plane of a clean face slides onto other sites, were left out, since in a metastable crystal they begin another phase. The slab's middle, with 8 of its atoms, was held as in the crystal. The rest was relaxed on 18 k-points, and the energy is on 49 k-points, with Methfessel–Paxton smearing of 0.16 eV and, where its faces differ, a dipole correction. A relaxation had that only if the slab has a gap and its two vacuum levels differ by over 1 eV. The closed cell has the same points in the plane, and its cut was opened by lengthening its third vector, with fewer points along that as it opens, which can move the curve's tail by up to 3% of the work. All values are from plane waves to 600 eV and the PAW datasets Mo_sv_GW and Re_sv_GW (but Re_pv in PBEsol). Stresses were corrected for the basis's Pulay stress. Moments, parallel on each face, were tried on any d elements among the atoms that lose bonds. A magnetic state is given if it's over 4 meV lower, so where moments are just setting in, a traction can be too high by a few per cent of the peak. PBEsol, RPBE and r²SCAN+rVV10 repeated the key energies, and the traction at r²SCAN's peak, as single points on its structures, strained to their own lattices, but for r²SCAN+rVV10, which is on r²SCAN's. The other functionals had the starting moments of r²SCAN's magnetic states, and tried no others. Bader's charges are from critic2. Neighbours are listed out to 3.33 Å, or to 1.22 times the nearest one's distance if that is more, and gaps are those on the k-mesh. There is no spin–orbit coupling, zero-point motion or temperature.", "known_errors": "On the cases calculated so far, the main method missed its check against published measurements, most of them taken from abstracts or at second hand: against solutes' measured enthalpies of segregation to elements' surfaces, the sign was right in 63 of 69. The size was off by 85% (0.33 eV) at the median of 30, and typically 1.7 times the measured one, and the order was right in 87% of the pairs whose measurements differ by over 30%. In a few tests, a finer k-mesh, a thicker slab or single points in a second code, our DFT code, moved a guest's change in the relaxed work by about 0.01 eV, or under 1% of its cell's work. A harder search of 9 random cases moved none by over 0.01 eV. Those forms are included, but a face, or a guest on a site, may have a lower one too. The changes in the rigid work and the traction depend far more on the guest's form, and on how it lies to the cut: with N in AlN, two equally low forms give the first as 0.0 and −1.0 eV. ", "doubts": ["Some of these results are doubtful; see the notes after them."], "change_in_the_relaxed_work_eV_per_guest": {"r2SCAN": 0.11, "PBEsol": 0.08, "RPBE": 0.07, "r2SCAN+rVV10": 0.13}, "agreement_on_that_change": "The methods agree on the sign. They span 0.06 eV, or 62% of their mean size.", "change_in_the_relaxed_work_percent": {"r2SCAN": 0.6, "PBEsol": 0.4, "RPBE": 0.4, "r2SCAN+rVV10": 0.7}, "change_in_the_rigid_work_eV_per_guest": {"r2SCAN": 0.26, "PBEsol": 0.12, "RPBE": 0.15, "r2SCAN+rVV10": 0.28}, "change_in_the_peak_traction_percent": {"r2SCAN": 1.9, "PBEsol": 1.7, "RPBE": 1.9, "r2SCAN+rVV10": 1.8}, "agreement_on_the_traction's_change": "The methods agree on the sign. They span 0.2 percentage points, or 11% of their mean size.", "relaxed_work_of_separation_J_per_m2": {"with_guests": {"r2SCAN": 6.85, "PBEsol": 7.11, "RPBE": 5.98, "r2SCAN+rVV10": 7.54}, "clean": {"r2SCAN": 6.81, "PBEsol": 7.08, "RPBE": 5.96, "r2SCAN+rVV10": 7.48}}, "peak_traction_GPa": {"with_guests": {"r2SCAN": 43.7, "PBEsol": 42.9, "RPBE": 37.8, "r2SCAN+rVV10": 45.4}, "clean": {"r2SCAN": 42.9, "PBEsol": 42.2, "RPBE": 37.1, "r2SCAN+rVV10": 44.6}}, "cut": {"bonds_broken_in_the_cell": "16 Mo–Mo of 2.73 Å, 8 Mo–Mo of 3.15 Å", "outermost_atoms": "4 Mo on both faces", "gap_between_its_atomic_planes_ang": 1.58}, "perfect_crystal_r2SCAN": {"space_group": "Im-3m (229)", "conventional_cell_to_which_the_indices_refer": {"a_ang": 3.151}, "atoms": [{"element": "Mo", "neighbours_ang": "8 Mo at 2.729, 6 Mo at 3.151", "bader_charge_e": 0.0}]}, "guest_in_the_crystal_r2SCAN": {"distance_from_the_cut's_middle_ang": 0.79, "neighbours_ang": "8 Mo at 2.727, 2 Mo at 3.140, 4 Mo at 3.151", "bader_charge_e": -0.81, "expansion_along_the_normal_ang": -0.01, "starts_on_the_coarser_mesh": [{"start": "one of the search's", "ended": "as the one given"}], "structure": {"cell_ang": [[6.303, 0.0, 0.0], [0.0, 6.303, 0.0], [0.0, 0.0, 15.75]], "atoms_ang": ["Mo 1.576 -1.576 0.785", "Mo 3.151 -3.151 2.352", "Mo 4.727 -4.727 3.935", "Mo 6.303 -6.303 5.515", "Mo 7.879 -7.879 7.087", "Mo 9.454 -9.454 8.667", "Mo 11.030 -11.030 10.240", "Mo 12.606 -12.606 11.803", "Mo 14.182 -14.182 13.390", "Mo 1.576 1.576 0.785", "Mo 3.151 0.000 2.360", "Mo 4.727 -1.576 3.935", "Mo 6.303 -3.151 5.513", "Mo 7.879 -4.727 7.087", "Mo 9.454 -6.303 8.662", "Mo 11.030 -7.879 10.240", "Mo 12.606 -9.454 11.815", "Mo 14.182 -11.029 13.390", "Mo 15.757 -12.606 14.962", "Mo 4.726 -1.576 0.785", "Mo 6.303 -3.151 2.360", "Mo 7.879 -4.727 3.935", "Mo 9.454 -6.303 5.513", "Mo 11.029 -7.879 7.087", "Mo 12.606 -9.454 8.662", "Mo 14.181 -11.030 10.240", "Mo 15.757 -12.606 11.815", "Mo 17.332 -14.182 13.390", "Mo 18.908 -15.757 14.962", "Mo 4.726 1.576 0.785", "Mo 6.303 0.000 2.372", "Mo 7.879 -1.576 3.935", "Mo 9.454 -3.151 5.508", "Mo 11.029 -4.727 7.087", "Mo 12.606 -6.303 8.660", "Mo 14.181 -7.879 10.240", "Mo 15.757 -9.454 11.822", "Mo 17.332 -11.029 13.390", "Mo 18.908 -12.606 14.962", "Re 15.757 -15.757 14.962"]}}, "guest_on_a_face_r2SCAN": {"face": "upper", "height_over_the_host's_outermost_atom_ang": -0.1, "neighbours_ang": "1 Mo at 2.457, 2 Mo at 2.628, 1 Mo at 2.753, 2 Mo at 2.777, 1 Mo at 2.976", "bader_charge_e": -0.7, "work_function_eV": {"upper_face": 4.15, "lower_face": 3.96}, "starts_on_the_coarser_mesh": [{"start": "one of the search's", "ended": "as the one given"}], "structure": {"cell_ang": [[6.303, 0.0, 0.0], [0.0, 6.303, 0.0], [0.0, 0.0, 26.7]], "atoms_ang": ["Mo 1.748 -1.403 6.362", "Mo 3.143 -3.161 7.792", "Mo 4.731 -4.725 9.409", "Mo 6.304 -6.302 10.959", "Mo 7.879 -7.879 12.553", "Mo 9.455 -9.455 14.128", "Mo 11.030 -11.033 15.724", "Mo 12.604 -12.608 17.263", "Mo 14.191 -14.152 18.889", "Mo 1.404 1.403 6.362", "Mo 3.161 0.009 7.791", "Mo 4.724 -1.580 9.408", "Mo 6.302 -3.151 10.958", "Mo 7.879 -4.727 12.553", "Mo 9.455 -6.303 14.128", "Mo 11.029 -7.880 15.730", "Mo 12.608 -9.446 17.276", "Mo 14.164 -11.047 18.874", "Mo 15.904 -12.362 20.337", "Mo 4.555 -1.748 6.362", "Mo 6.313 -3.142 7.791", "Mo 7.877 -4.730 9.409", "Mo 9.456 -6.305 10.958", "Mo 11.030 -7.879 12.553", "Mo 12.606 -9.455 14.128", "Mo 14.182 -11.030 15.720", "Mo 15.766 -12.604 17.276", "Mo 17.319 -14.196 18.923", "Mo 19.153 -15.611 20.337", "Mo 4.901 1.747 6.362", "Mo 6.294 -0.010 7.791", "Mo 7.881 -1.573 9.409", "Mo 9.453 -3.153 10.959", "Mo 11.030 -4.727 12.553", "Mo 12.606 -6.303 14.128", "Mo 14.179 -7.879 15.724", "Mo 15.758 -9.454 17.271", "Mo 17.363 -11.021 18.889", "Mo 18.745 -12.770 20.309", "Re 15.609 -15.906 20.239"]}}, "clean_slab_r2SCAN": {"work_function_eV": 3.97, "largest_move_from_the_crystal's_sites_ang": 0.27, "gain_over_the_plane's_own_cell_by_reconstructing_J_per_m2": 0.15}, "rigid_opening_with_guests_r2SCAN": {"columns": ["opening_ang", "energy_J_per_m2", "traction_GPa", "largest_moment_muB"], "rows": ["0 | 0.0 | 0.16 | –", "0.25 | 0.416 | 31.0 | –", "0.45 | 1.147 | 40.8 | –", "0.65 | 2.0 | 43.7 | –", "0.9 | 3.073 | 41.3 | –", "1.4 | 4.855 | 30.0 | –", "2.2 | 6.497 | 13.0 | 0.71", "apart | 7.677 | – | 0.74"]}, "rigid_opening_clean_r2SCAN": {"columns": ["opening_ang", "energy_J_per_m2", "traction_GPa", "largest_moment_muB"], "rows": ["0 | 0.0 | -0.46 | –", "0.25 | 0.418 | 31.0 | –", "0.45 | 1.153 | 40.9 | –", "0.65 | 2.0 | 42.9 | –", "0.9 | 3.052 | 40.6 | –", "1.4 | 4.792 | 29.3 | –", "2.2 | 6.391 | 12.4 | 0.62", "apart | 7.573 | – | 0.74"]}, "notes_on_the_results": {"doubts": ["From either of two starts, a single point for PBEsol's value kept under half the moments of the state that it repeats, so it may be another magnetic state's.", "From either of two starts, a single point for RPBE's value kept under half the moments of the state that it repeats, so it may be another magnetic state's.", "r²SCAN gave the host's atoms at the faces moments of up to 0.74 μB, though the crystal isn't a magnet. It tends to overstate metals' magnetism."]}, "run_times": ["r²SCAN relaxation of the crystal, in VASP (1 atoms): 178 s on 16 vCPUs (AMD EPYC).", "a search of cuts and their faces on the learned potential PET-MAD (10 atoms): 68 s on 16 vCPUs (Intel Xeon).", "r²SCAN relaxation of a slab, in VASP (10 atoms): 504 s on 16 vCPUs (AMD EPYC).", "r²SCAN trial of moments, in VASP (10 atoms): 2,384 s on 16 vCPUs (AMD EPYC).", "r²SCAN relaxation of a slab, from a shake, in VASP (10 atoms): 1,091 s on 16 vCPUs (AMD EPYC).", "a search of faces in a wider cell on the learned potential PET-MAD (40 atoms): 252 s on 16 vCPUs (Intel Xeon).", "r²SCAN relaxation of a slab, in VASP, 3 runs (40 atoms): 1,081 to 5,135 s each on 32 vCPUs (AMD EPYC).", "r²SCAN trial of moments, in VASP, 3 runs (40 atoms): 3,437 to 6,192 s each on 32 vCPUs (AMD EPYC).", "r²SCAN relaxation of a slab, from a shake, in VASP (40 atoms): 6,433 s on 32 vCPUs (AMD EPYC).", "a search of a guest's sites on the learned potential PET-MAD (40 atoms): 99 s on 16 vCPUs (AMD EPYC).", "r²SCAN single point of the closed cell, in VASP, 3 runs (40 atoms): 1,000 to 1,833 s each on 32 vCPUs (AMD EPYC).", "r²SCAN single point of a slab, in VASP, 4 runs (40 atoms): 3,921 to 12,261 s each on 32 vCPUs (AMD EPYC, Intel Xeon).", "r²SCAN single point of a partly opened cut, in VASP, 12 runs (40 atoms): 1,034 to 28,493 s each on 32 vCPUs (AMD EPYC, Intel Xeon).", "PBEsol relaxation of the crystal, in VASP (1 atoms): 78 s on 16 vCPUs (AMD EPYC).", "PBEsol single point of the closed cell, in VASP, 2 runs (40 atoms): 821 to 855 s each on 32 vCPUs (AMD EPYC, Intel Xeon).", "PBEsol single point of a slab, in VASP, 6 runs (40 atoms): 1,994 to 5,346 s each on 32 vCPUs (AMD EPYC, Intel Xeon).", "PBEsol single point of a partly opened cut, in VASP, 2 runs (40 atoms): 907 to 2,098 s each on 32 vCPUs (AMD EPYC, Intel Xeon).", "RPBE relaxation of the crystal, in VASP (1 atoms): 36 s on 16 vCPUs (AMD EPYC).", "RPBE single point of the closed cell, in VASP, 2 runs (40 atoms): 942 to 1,307 s each on 32 vCPUs (AMD EPYC, Intel Xeon).", "RPBE single point of a slab, in VASP, 6 runs (40 atoms): 1,733 to 11,326 s each on 32 vCPUs (AMD EPYC, Intel Xeon).", "RPBE single point of a partly opened cut, in VASP, 2 runs (40 atoms): 847 to 1,058 s each on 32 vCPUs (AMD EPYC).", "r²SCAN+rVV10 single point of the closed cell, in VASP, 2 runs (40 atoms): 1,022 to 1,224 s each on 32 vCPUs (AMD EPYC).", "r²SCAN+rVV10 single point of a slab, in VASP, 4 runs (40 atoms): 1,966 to 5,604 s each on 32 vCPUs (AMD EPYC).", "r²SCAN+rVV10 single point of a partly opened cut, in VASP, 2 runs (40 atoms): 1,592 to 1,623 s each on 32 vCPUs (AMD EPYC).", "r²SCAN relaxation of the crystal with its guest, in VASP (40 atoms): 1,487 s on 32 vCPUs (Intel Xeon)."]}